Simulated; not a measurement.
{"formula": "Sc3Ir7Si4", "space_group": "C2/m", "property": "orbital make-up of the electronic states", "method": {"name": "r²SCAN, with Löwdin's projections of the states", "program": "our DFT code", "known_error": "In our tests on 61 crystals, our DFT code and VASP agreed within 0.05 eV on a centre and 1 point on a share nine times in ten, but another choice of orbitals often changes a share by 10 to 60% of itself, and typically moves a centre by 0.1 eV, or by 0.3 for an early metal's d and 0.7 for a metal's p."}, "notes": ["Our DFT code projects the states on free atoms' orbitals, made orthogonal by Löwdin's method, and our own script averages over energy, so counts and shares are approximate.", "A shell's centre is the mean energy of the middle 80% of its filled states, over all its element's atoms, and its marks are the means around their 10% and 90% points. Its count includes its share of the bonds, so a formally empty shell has one too.", "Energies are from the Fermi level, and states are counted down to −12 eV, or −17 for Sc 3d and Si 3p. A shell may have gaps between its marks, so its centre is a mean and needn't be a level. Weight in a distant band can pull a mark far out, and the centre too.", "Densities of states are of both spins, and are converged to about 5%, except beside narrow peaks and in dips. Those at the Fermi level are averaged over about 0.1 eV, so beside a steep edge they take in its tail.", "The rest of the states lies in shells that aren't named, such as most elements' outer s, or in no orbital, as between the atoms. Most metals' empty p shells aren't projected on, so their neighbours' counts and shares take in part of that weight.", "The d shell of Sc is wide enough to take in part of the neighbours' states, so its weight in the filled states and at the Fermi level can be too high.", "These states are calculated without spin–orbit coupling, which would split Ir 5d."], "structure": {"cell": {"a": 14.646, "b": 3.925, "c": 8.906, "beta": 123.61}, "sites": [["Sc", "2a", 0, 0, 0], ["Sc", "4i", 0.3303, 0, 0.3357], ["Ir", "2c", 0, 0, 0.5], ["Ir", "4i", 0.1639, 0, 0.4251], ["Ir", "4i", 0.3047, 0, 0.9566], ["Ir", "4i", 0.4943, 0, 0.7238], ["Si", "4i", 0.1127, 0, 0.8339], ["Si", "4i", 0.3311, 0, 0.7235]], "relaxed_in": "r²SCAN", "starting_structure": "a guess, made by putting other elements into another crystal's structure, and relaxing or resizing it with learned potentials"}, "values": {"filled_shells": {"Sc 3d": {"electrons_per_atom": 1.8, "centre_eV": -2.62, "lower_mark_eV": -6.7, "upper_mark_eV": -0.5}, "Ir 5d": {"electrons_per_atom": 8.1, "centre_eV": -3.31, "lower_mark_eV": -5.9, "upper_mark_eV": -1.1}, "Si 3p": {"electrons_per_atom": 2.9, "centre_eV": -4.57, "lower_mark_eV": -6.9, "upper_mark_eV": -1.3}}, "states_at_the_fermi_level_per_eV_per_atom": 0.31, "mean_states_per_eV_per_atom_in_ranges_from_the_fermi_level": {"−1.5 to 0 eV": 0.68, "−0.3 to 0 eV": 0.31, "0 to 0.3 eV": 0.36, "0 to 1.5 eV": 0.44}, "shares_at_the_fermi_level_percent": {"Ir 5d": 43, "Sc 3d": 26, "Si 3p": 17, "the rest": 14}, "states_at_the_fermi_level_per_eV_per_atom_of_its_element": {"Sc 3d": 0.37, "Ir 5d": 0.27, "Si 3p": 0.18}}, "ground_state": {"method": "r²SCAN", "program": "our DFT code", "energy_above_hull_meV_per_atom": 0, "magnetic_order": "none"}, "notes_on_the_results": {"notes": ["Within 1.5 eV of the Fermi level the density of states, per eV and atom and averaged over about 0.1 eV, is highest (1.05) at the lower end of that range. Within 1.5 eV of the Fermi level it is lowest (0.28) at −0.10 eV."]}, "run_times": {"this_property": ["Our DFT code, r²SCAN single point with density of states (14 atoms, 10×10×10 k-mesh, 18×18×18 k-mesh for the density of states): 4.1 min on 16 vCPUs (AMD EPYC)."]}}